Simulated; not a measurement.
{"formula": "Cu6TiNbTe8", "space_group": "P-4m2", "property": "plasma frequency and Fermi velocity", "method": {"name": "r²SCAN+rVV10", "program": "The DFT code and BoltzTraP2 26.3.1", "known_error": "In our tests on 28 metals, its plasma frequencies missed the measured ones by 13% in the median and were mostly too high, most of all in the magnets Fe and FeSn, at 1.7 and 2.6 times the measured."}, "notes": ["BoltzTraP2 interpolated the bands from 357 irreducible k-points. The sums over the Fermi surface are at 300 K, without spin–orbit coupling. The plasma frequency is Drude's, unscreened. All electrons are taken to have one mean free path λ, which isn't calculated. Correlations that make electrons heavier are left out."], "structure": {"cell": {"a": 8.322, "c": 5.887}, "sites": [["Cu", "1a", 0, 0, 0], ["Cu", "1b", 0.5, 0.5, 0], ["Cu", "4i", 0.2508, 0.2508, 0.5], ["Ti", "1c", 0.5, 0.5, 0.5], ["Nb", "1d", 0, 0, 0.5], ["Te", "4j", 0.2604, 0, 0.2403], ["Te", "4k", 0.2411, 0.5, 0.2407]], "relaxed_in": "r²SCAN+rVV10", "starting_structure": "a guess, made by putting other elements into another crystal's structure, and relaxing or resizing it with learned potentials"}, "values": {"plasma_frequency_eV": 1.65, "rms_fermi_velocity_1e5_m_per_s": 2.02, "resistivity_times_mean_free_path_1e-16_ohm_m2": 39.8, "lowest_plasma_frequency_eV": 1.64, "highest_plasma_frequency_eV": 1.66, "resistivity_times_mean_free_path_along_best_axis_1e-16_ohm_m2": 39.0, "resistivity_times_mean_free_path_along_worst_axis_1e-16_ohm_m2": 40.1}, "ground_state": {"method": "r²SCAN+rVV10", "program": "dft", "energy_above_hull_meV_per_atom": 8, "magnetic_order": "none"}, "notes_on_the_results": {"notes": ["The plasma frequency is 1.66 eV in the ab plane and 1.64 along c, with a root mean square of 1.65. On their own k-mesh, these sums have 0.66 states per eV and atom at the Fermi level.", "The resistivity times λ is 40.1 × 10⁻¹⁶ Ω m² in the ab plane and 39.0 along c, with a harmonic mean of 39.8.", "The remaining notes are on the crystal's structure and ground state.", "The ground state's Fermi level lies about 0.2 eV below a gap of about 1.1 eV, with 1 hole between them for every 16 atoms."]}, "run_times": {"this_property": ["r²SCAN+rVV10 single point with band energies, 7 runs (16 atoms, 175 k-points): from 23 s (bands at 64 k-points) to 2.3 min (bands at 320 k-points) on 16 vCPUs, summing to 9.5 min.", "BoltzTraP2, band interpolation and Boltzmann transport, 4 runs (16 atoms, 6 bands): from 3 s (150 irreducible k-points) to 5 s (357 irreducible k-points) on 4 vCPUs (AMD EPYC), summing to 16 s.", "Together these used 2.6 vCPU-hours."]}}